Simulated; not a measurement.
{"series": "Wet etching by water, helped by F⁻, with 3 further water molecules: Si–OSiH₃, with OH or OSiH₃ on the centre", "what_changes": "the number of OSiH₃ groups on the centre", "about": "These values are gathered from the members' own records, and the series may have further members that aren't given here. A pair of members is compared in the methods that have both. The methods disagree on it if two put it in opposite orders, each by more than any stated margin, and it's otherwise too close to tell if one is within that margin. Signs are counted likewise. A percentage is null where the mean size is within the margin. Agreement between methods doesn't show that they're right.", "quantities": [{"quantity": "the free-energy barrier at 25 °C, in kJ/mol, as the largest rise from the separate reactants, their complex or an intermediate", "methods_and_checks": ["Each cluster is a free molecule, whose name gives the bond that breaks after a dash, or as atoms 1 and 2 of its SMILES, and one step's rate isn't a film's etch rate. The functionals' values are def2-TZVPD single points by PySCF 2.15.1, in SMD water unless another continuum is named, on B3LYP-D4's structures, which a learned potential proposed, and with B3LYP-D4's vibrations. Any CCSD(T) is Psi4 1.11's DLPNO, with MP2's correction to the basis limit and ωB97M-V's solvation. The separate reactants are the cluster alone, and the etchant with its waters, each at 1 mol/L but for water, which is pure. Every method's barrier is along the path whose top is the lowest found by ωB97M-V, though it may start from a minimum beside that path, and every method's highest free energy is on that same path, which needn't be the lowest by the other methods. These calculations missed their check against measurements. ωB97M-V's barriers are 13 kJ/mol (17%) off on average for molecules in water, and order 49 of 53 clearly different pairs rightly, but its differences are about as far off as the measured ones are large. Against films' etch rates it's 27 kJ/mol (30%) off for Si, Ge and their compounds, and 44 (54%) too low for metals' oxides. It orders only 24 of 35 clear pairs of films rightly, and wrongly makes nitride faster than silica in dilute HF, and Ge slower than Si in H₂O₂.", "Water's own path also runs in such a bath, so a barrier above water's doesn't mean that this etchant slows the step."], "members": [{"member": "Si(OH)₃–OSiH₃", "note": "Associative.", "ωB97M-V": 85.3, "PBE0-D3(BJ)": 86.9, "r²SCAN-D4": 79.0, "LC-ωPBE-D3(BJ)": 92.5, "CCSD(T)": 94.8, "ωB97M-V in C-PCM": 78.4}, {"member": "Si(OSiH₃)(OH)₂–OSiH₃", "note": "Associative.", "ωB97M-V": 86.1, "PBE0-D3(BJ)": 89.7, "r²SCAN-D4": 78.7, "LC-ωPBE-D3(BJ)": 95.3, "ωB97M-V in C-PCM": 81.1}, {"member": "Si(OSiH₃)₂(OH)–OSiH₃", "note": "Associative.", "ωB97M-V": 87.5, "PBE0-D3(BJ)": 86.8, "r²SCAN-D4": 75.7, "LC-ωPBE-D3(BJ)": 91.7, "ωB97M-V in C-PCM": 75.5}], "agreement": {"margin": 4.0, "all methods": {"on_each_member's_sign": {"agree": 3, "disagree": 0}, "on_each_pair's_order": {"agree": 0, "disagree": 0, "too_close_to_tell": 3}}, "PBE0-D3(BJ) against ωB97M-V": {"on_each_member's_sign": {"agree": 3, "disagree": 0}, "on_each_pair's_order": {"agree": 0, "disagree": 0, "too_close_to_tell": 3}, "mean_difference": 1.5, "mean_absolute_difference_as_percent_of_the_mean_size": 2.3, "mean_absolute_difference_in_changes_between_members_as_percent_of_their_mean_size": null}, "r²SCAN-D4 against ωB97M-V": {"on_each_member's_sign": {"agree": 3, "disagree": 0}, "on_each_pair's_order": {"agree": 0, "disagree": 0, "too_close_to_tell": 3}, "mean_difference": -8.5, "mean_absolute_difference_as_percent_of_the_mean_size": 9.8, "mean_absolute_difference_in_changes_between_members_as_percent_of_their_mean_size": null}, "LC-ωPBE-D3(BJ) against ωB97M-V": {"on_each_member's_sign": {"agree": 3, "disagree": 0}, "on_each_pair's_order": {"agree": 0, "disagree": 0, "too_close_to_tell": 3}, "mean_difference": 6.87, "mean_absolute_difference_as_percent_of_the_mean_size": 8.0, "mean_absolute_difference_in_changes_between_members_as_percent_of_their_mean_size": null}, "ωB97M-V in C-PCM against ωB97M-V": {"on_each_member's_sign": {"agree": 3, "disagree": 0}, "on_each_pair's_order": {"agree": 0, "disagree": 0, "too_close_to_tell": 3}, "mean_difference": -7.97, "mean_absolute_difference_as_percent_of_the_mean_size": 9.2, "mean_absolute_difference_in_changes_between_members_as_percent_of_their_mean_size": null}}}, {"quantity": "the path's highest free energy above the separate reactants at 25 °C, in kJ/mol", "methods_and_checks": ["Each cluster is a free molecule, whose name gives the bond that breaks after a dash, or as atoms 1 and 2 of its SMILES, and one step's rate isn't a film's etch rate. The functionals' values are def2-TZVPD single points by PySCF 2.15.1, in SMD water unless another continuum is named, on B3LYP-D4's structures, which a learned potential proposed, and with B3LYP-D4's vibrations. Any CCSD(T) is Psi4 1.11's DLPNO, with MP2's correction to the basis limit and ωB97M-V's solvation. The separate reactants are the cluster alone, and the etchant with its waters, each at 1 mol/L but for water, which is pure. Every method's barrier is along the path whose top is the lowest found by ωB97M-V, though it may start from a minimum beside that path, and every method's highest free energy is on that same path, which needn't be the lowest by the other methods. These calculations missed their check against measurements. ωB97M-V's barriers are 13 kJ/mol (17%) off on average for molecules in water, and order 49 of 53 clearly different pairs rightly, but its differences are about as far off as the measured ones are large. Against films' etch rates it's 27 kJ/mol (30%) off for Si, Ge and their compounds, and 44 (54%) too low for metals' oxides. It orders only 24 of 35 clear pairs of films rightly, and wrongly makes nitride faster than silica in dilute HF, and Ge slower than Si in H₂O₂.", "Water's own path also runs in such a bath, so a barrier above water's doesn't mean that this etchant slows the step."], "members": [{"member": "Si(OH)₃–OSiH₃", "ωB97M-V": 85.3, "PBE0-D3(BJ)": 86.9, "r²SCAN-D4": 79.0, "LC-ωPBE-D3(BJ)": 92.5, "CCSD(T)": 94.8, "ωB97M-V in C-PCM": 78.4}, {"member": "Si(OSiH₃)(OH)₂–OSiH₃", "ωB97M-V": 86.1, "PBE0-D3(BJ)": 89.7, "r²SCAN-D4": 78.7, "LC-ωPBE-D3(BJ)": 95.3, "ωB97M-V in C-PCM": 81.1}, {"member": "Si(OSiH₃)₂(OH)–OSiH₃", "ωB97M-V": 87.5, "PBE0-D3(BJ)": 86.8, "r²SCAN-D4": 75.7, "LC-ωPBE-D3(BJ)": 91.7, "ωB97M-V in C-PCM": 75.5}], "agreement": {"margin": 4.0, "all methods": {"on_each_member's_sign": {"agree": 3, "disagree": 0}, "on_each_pair's_order": {"agree": 0, "disagree": 0, "too_close_to_tell": 3}}, "PBE0-D3(BJ) against ωB97M-V": {"on_each_member's_sign": {"agree": 3, "disagree": 0}, "on_each_pair's_order": {"agree": 0, "disagree": 0, "too_close_to_tell": 3}, "mean_difference": 1.5, "mean_absolute_difference_as_percent_of_the_mean_size": 2.3, "mean_absolute_difference_in_changes_between_members_as_percent_of_their_mean_size": null}, "r²SCAN-D4 against ωB97M-V": {"on_each_member's_sign": {"agree": 3, "disagree": 0}, "on_each_pair's_order": {"agree": 0, "disagree": 0, "too_close_to_tell": 3}, "mean_difference": -8.5, "mean_absolute_difference_as_percent_of_the_mean_size": 9.8, "mean_absolute_difference_in_changes_between_members_as_percent_of_their_mean_size": null}, "LC-ωPBE-D3(BJ) against ωB97M-V": {"on_each_member's_sign": {"agree": 3, "disagree": 0}, "on_each_pair's_order": {"agree": 0, "disagree": 0, "too_close_to_tell": 3}, "mean_difference": 6.87, "mean_absolute_difference_as_percent_of_the_mean_size": 8.0, "mean_absolute_difference_in_changes_between_members_as_percent_of_their_mean_size": null}, "ωB97M-V in C-PCM against ωB97M-V": {"on_each_member's_sign": {"agree": 3, "disagree": 0}, "on_each_pair's_order": {"agree": 0, "disagree": 0, "too_close_to_tell": 3}, "mean_difference": -7.97, "mean_absolute_difference_as_percent_of_the_mean_size": 9.2, "mean_absolute_difference_in_changes_between_members_as_percent_of_their_mean_size": null}}}]}